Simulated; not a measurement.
{"subject": "The ideal tensile strength of the Σ9 (221)[1-10] symmetric tilt boundary of Au (fcc), with Pb in place of Au", "series": ["Tensile strength of the Σ9 (221)[1-10] symmetric tilt boundary of Au (fcc) with guests, at 2.0 atoms per nm²", "Tensile strength of grain boundaries of Au (fcc) with Pb"], "method": "Plane-wave PAW DFT in VASP 6.6.1 (our patched build, which its runs name), at 0 K, without vibrations or spin–orbit coupling. A periodic bicrystal is stretched along its boundaries' normal, with its width held at the bulk's and no shear strain, and its atoms are relaxed at each step. The strength is the highest normal stress on that path. r²SCAN, PBEsol and RPBE each have a path of their own, on their own lattice and with their own random shaking. The cell is too small for a crack or a dislocation to start locally, so this is an ideal strength, far above a real one. The cell has 76 sites, is 5.8 Å across at its narrowest, and has two equivalent boundaries about 13 Å apart. Their starting form was proposed by a search on potentials, relaxed by DFT in our DFT code, and scaled to VASP's lattice. Strains count from that clean cell's height. Each boundary has one Pb atom for every 0.51 nm², started at the site that was lowest for it in a wider cell, though another may be lower at this coverage. Whether so much would gather there isn't tested. A large guest's path starts compressed, and that of a small one on a site may start stretched. The clean boundary is pulled in the same cell, which may be wider than its smallest repeat, and so weaker. The steps are of 3% strain, until the stress has fallen by a fifth, or for three steps after its highest. A bicrystal goes on past such a fall while it has slid more than it has opened, and for up to six steps after its highest while its stress is rising again. Two more, of 1.5% and 0.75%, then start from the highest point so far, and from any earlier peak that it fell a fifth from. In a bicrystal they also start wherever a steep rise broke off, if it could have passed the highest stress by a tenth within them. Each step's start is shaken by 0.02 Å, and relaxed without symmetry, by an optimiser of ours, to 0.008 eV/Å, or until its stress is 30% under the highest. So a stress that is marked as not fully relaxed shows only where we stopped, and might have fallen to nothing. No test for saddles follows, and the highest point usually lies slightly past an instability. The datasets are Au and Pb_d, the cutoff is 450 eV, and the Gaussian smearing is 0.15 eV. The bicrystal's mesh is 5×3×1. Stresses are corrected for the basis's own (Pulay) stress, which was found from the bulk's energies, and is +0.0 GPa in r²SCAN. The k-points that are listed for the lattice's runs are counted before the crystal's symmetry reduced them. The paths have no spin.", "known_errors": "In our tests, other shaking and a finer k-mesh changed 15 strengths of six boundaries by a median 2%, but one by over 10% (Cu with Bi), and moved Cu's stresses before the peak by up to 9% of its strength, and Al's by about 5%. Merely rerunning an Ir boundary that rearranges changed its strength by up to 12%. Doubling the cell's narrow side lowered the strength of Mo's Σ5 (310) by 11%, and made the Σ3 (111) of Mo and W give way sooner too, but didn't change that of NiAl's Σ5 (310). A second code, our DFT code, with the unstretched cell's height and shear relaxed, gave seven r²SCAN strengths from 5% lower to 0.5% higher. ", "lab_check": "This sort passed its lab check, of the sign of a guest's effect in metals, but with no margin. By the median of two or three boundaries, r²SCAN had the right sign for 36 of 37 pairs of guest and metal that mechanical tests find embrittled, and for 4 of 6 that they find strengthened. Three of those six changes are within 2% of zero, and it wrongly has Th weaken Ir by about 30%. Two more pairs had too few values. Most of the measurements are loose, and the strengths' sizes are unchecked.", "doubts": ["Some of these results are doubtful; see the notes after them."], "the_clean_boundary": {"strain_percent_and_stress_GPa": {"r²SCAN": [[0.0], [3.0], [6.0], [9.0, 8.1], [9.75, 8.3], [10.5, 6.5], [12.0], [15.0, 7.3], [18.0, 7.3]], "PBEsol": [[0.0], [3.0], [6.0], [9.0, 10.5], [12.0, 11.9], [15.0, 13.2], [16.5, 13.8], [17.25, 14.0], [18.0, 9.1, "not fully relaxed"]], "RPBE": [[0.0], [3.0], [6.0], [9.0, 5.7], [9.75, 3.9, "not fully relaxed"], [10.5, 4.0, "not fully relaxed"], [12.0, 4.0], [15.0, 3.8, "not fully relaxed"], [18.0, 3.4, "not fully relaxed"]]}, "strength_GPa": {"r²SCAN": 8.3, "PBEsol": 14.0, "RPBE": 5.7}, "r²SCAN_at_the_highest_stress": {"mean_sideways_stress_GPa": 9.3, "shear_stress_on_the_plane_GPa": 0.0}, "r²SCAN_structures": {"most_stretched_bond": {"atoms": "Au–Au", "length_A": {"at_0_percent": 3.01, "at_the_highest_stress": 3.71}, "its_nearer_atom_from_a_boundary_A": 1.8}, "roomiest_hole": {"at_0_percent": {"radius_to_the_nearest_nucleus_A": 2.2, "that_atom's_first_distance_from_a_boundary_A": 1}, "at_the_highest_stress": {"radius_to_the_nearest_nucleus_A": 2.4, "that_atom's_first_distance_from_a_boundary_A": 1}, "at_18_percent": {"radius_to_the_nearest_nucleus_A": 2.7, "that_atom's_first_distance_from_a_boundary_A": 1}}, "largest_sideways_slip_between_neighbours_A": {"at_the_highest_stress": 0.3, "at_18_percent": 1.7}}}, "the_boundary_with_Pb": {"strain_percent_and_stress_GPa": {"r²SCAN": [[0.0, -1.4], [3.0, 3.0], [6.0, 5.1], [9.0, 5.7], [12.0, 5.9], [15.0, 7.6], [15.75, 8.0], [16.5, 6.8], [18.0, 7.2], [21.0, 7.2], [24.0, 6.9, "not fully relaxed"]], "PBEsol": [[0.0, -1.5], [3.0, 3.7], [6.0, 7.3], [9.0, 9.6], [9.75, 8.4], [10.5, 8.3], [12.0, 8.6], [15.0, 9.1], [18.0, 9.8], [18.75, 6.8, "not fully relaxed"], [19.5, 6.8, "not fully relaxed"], [21.0, 6.7, "not fully relaxed"], [24.0, 6.8, "not fully relaxed"]], "RPBE": [[0.0, -1.3], [3.0, 2.1], [6.0, 3.3], [9.0, 3.9], [12.0, 3.8], [15.0, 4.5], [15.75, 4.6], [16.5, 3.0, "not fully relaxed"], [18.0, "not fully relaxed"], [21.0, 3.1, "not fully relaxed"], [24.0, 4.0], [27.0, 3.1, "not fully relaxed"]]}, "last_stress_before_it_first_gave_way_GPa": {"PBEsol": 9.6, "RPBE": 3.9}, "strength_GPa": {"r²SCAN": 8.0, "PBEsol": 9.8, "RPBE": 4.6}, "r²SCAN_at_the_highest_stress": {"mean_sideways_stress_GPa": 8.5, "shear_stress_on_the_plane_GPa": 0.1}, "r²SCAN_structures": {"most_stretched_bond": {"atoms": "Au–Au", "length_A": {"at_0_percent": 2.93, "at_the_highest_stress": 5.41}, "its_nearer_atom_from_a_boundary_A": 1.8}, "roomiest_hole": {"at_0_percent": {"radius_to_the_nearest_nucleus_A": 2.3, "that_atom's_first_distance_from_a_boundary_A": 3}, "at_the_highest_stress": {"radius_to_the_nearest_nucleus_A": 2.8, "that_atom's_first_distance_from_a_boundary_A": 1}, "at_24_percent_not_fully_relaxed": {"radius_to_the_nearest_nucleus_A": 3.0, "that_atom's_first_distance_from_a_boundary_A": 1}}, "largest_sideways_slip_between_neighbours_A": {"at_the_highest_stress": 2.8, "at_24_percent_not_fully_relaxed": 4.0}}}, "result": {"strength_GPa": {"r²SCAN": 8.0, "PBEsol": 9.8, "RPBE": 4.6}, "change_from_the_clean_boundary_percent": {"r²SCAN": -3.7, "PBEsol": -30.4, "RPBE": -18.0}, "agreement": "The methods span 52% of the highest strength. In PBEsol and RPBE it's weaker than the clean boundary. In r²SCAN it's within 10% of the clean boundary, which is too close to tell. In r²SCAN, PBEsol and RPBE a boundary rearranged before its highest stress, so that comparison is less sure."}, "structure": {"about": "The bicrystal at its highest stress, relaxed in r²SCAN, in Cartesian Å. Its boundaries began near 0.5 and 0.0 of its height.", "cell": [[5.836, 0.0, 0.0], [2.918, 8.755, 0.0], [0.0, 0.0, 31.055]], "atoms": ["Au 1.73 1.99 1.25", "Au 6.34 4.42 1.98", "Au 7.92 7.11 2.46", "Au 0.64 0.60 3.50", "Au 2.10 3.09 4.02", "Au 6.51 5.57 4.64", "Au 7.95 7.94 5.56", "Au 0.66 1.59 6.41", "Au 2.16 4.15 6.86", "Au 6.58 6.56 7.70", "Au 2.24 0.24 8.53", "Au 6.64 2.80 9.11", "Au 2.26 5.20 9.95", "Au 6.64 7.61 10.85", "Au 2.27 1.34 11.31", "Au 6.66 3.79 12.01", "Au 2.30 6.03 13.06", "Au 3.32 3.97 14.98", "Au 6.42 5.02 15.23", "Au 1.94 3.94 17.49", "Au 1.94 1.54 15.86", "Au 7.93 8.07 19.02", "Au 6.42 5.55 19.44", "Au 2.06 3.24 20.39", "Au 0.69 0.78 21.07", "Au 8.01 7.04 21.79", "Au 6.53 4.68 22.58", "Au 2.18 2.18 23.28", "Au 6.57 8.45 23.90", "Au 2.20 6.08 24.78", "Au 6.61 3.59 25.51", "Au 2.31 1.15 26.21", "Au 6.72 7.50 27.09", "Au 2.30 5.06 27.55", "Au 5.35 2.84 30.71", "Au 2.42 0.35 29.14", "Au 5.05 5.65 30.82", "Au 3.98 0.41 0.54", "Au 5.01 6.90 2.49", "Au 3.54 0.72 3.32", "Au 5.02 3.05 4.21", "Au 3.57 5.53 4.67", "Au 5.04 7.91 5.59", "Au 3.57 1.64 6.31", "Au 5.06 4.15 6.99", "Au 3.64 6.59 7.81", "Au 5.14 0.24 8.66", "Au 3.73 2.75 9.21", "Au 5.18 5.23 9.93", "Au 3.71 7.57 10.88", "Au 5.20 1.29 11.50", "Au 3.76 3.66 12.20", "Au 5.21 6.24 13.03", "Au 3.88 8.71 13.54", "Au 5.57 2.39 14.26", "Au 5.16 7.49 15.75", "Au 4.88 4.04 17.43", "Au 3.46 1.64 18.30", "Au 4.96 7.94 18.64", "Au 3.50 5.63 19.49", "Au 4.99 3.22 20.36", "Au 3.58 0.81 21.10", "Au 5.09 7.05 21.63", "Au 3.65 4.68 22.67", "Au 5.12 2.19 23.29", "Au 3.69 8.44 23.99", "Au 5.13 6.07 24.95", "Au 3.72 3.57 25.48", "Au 5.24 1.13 26.18", "Au 3.80 7.58 27.14", "Au 5.26 5.19 27.93", "Au 3.85 2.74 28.28", "Au 5.36 0.44 29.09", "Au 3.80 8.13 31.35", "Pb 7.83 8.75 16.14", "Pb 2.39 4.39 -0.62"]}, "notes_on_the_results": {"doubts": ["In r²SCAN, the boundary with Pb left its starting form before its highest stress, as neighbours slid by over 1 Å, so that is a rearranged structure's.", "In PBEsol and RPBE, the boundary with Pb gave way in part before its highest stress, so that is a rearranged structure's, and may depend much on the steps and the shaking."]}, "run_times": ["r²SCAN stresses of the perfect crystal, for its lattice, in VASP (1 atoms): 105 s on 16 vCPUs (AMD EPYC).", "PBEsol stresses of the perfect crystal, for its lattice, in VASP (1 atoms): 40 s on 16 vCPUs (AMD EPYC).", "RPBE stresses of the perfect crystal, for its lattice, in VASP (1 atoms): 52 s on 16 vCPUs (AMD EPYC).", "r²SCAN relaxation in VASP, 20 runs (76 atoms): 2,146 to 29,586 s each on 32 vCPUs (AMD EPYC, Intel Xeon).", "PBEsol relaxation in VASP, 22 runs (76 atoms): 759 to 10,403 s each on 32 vCPUs (AMD EPYC, Intel Xeon).", "RPBE relaxation in VASP, 21 runs (76 atoms): 868 to 9,972 s each on 32 vCPUs (AMD EPYC, Intel Xeon)."]}